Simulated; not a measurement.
{"material": "perovskite BaTiO₃ with 5 Ca for Ba in 8 formula units, with its cations in a quasi-random order, stress-free", "wanted": "its energy against competing phases", "series": ["perovskite BaTiO₃ with n times 1 Ca for Ba, with its cations in a quasi-random order, stress-free: the share changes", "perovskite ATiO₃ with 5 Ca for A in 8 formula units, with its cations in a quasi-random order, stress-free: A changes"], "method": "Plane-wave PAW DFT in VASP 6.6.1 (a patched build, r10), at 0 K and without spin, in a neutral periodic cell, Ba₃Ca₅Ti₈O₂₄. It has a cutoff of 600 eV, mostly the GW potentials, a correction for Pulay stress, and 8 k-points, moved a quarter of a step off Γ. Its cations' order is the one in that cell whose pair correlations are nearest to a random alloy's. The learned potential PET-MAD searched for distortions from 34 shaken starts, and PBEsol relaxed its lowest 2 minima and went on from the lowest. As the cell repeats, its remaining Ba atoms form endless sheets of sites under 4 Å apart. Each functional relaxed the atoms and the lattice itself, and went on downhill wherever a vibration at Γ was unstable, alone or with a strain, whose stiffness was taken from the learned potential. So only distortions with this cell's period were tried. Each other phase has its own search and relaxations, in a cell and on a k-mesh of its own. HSE06's energies are for the r²SCAN+rVV10 structures, as PBEsol's on a fine k-mesh plus the hybrid's change from it on a coarse one.", "definitions": "A formula unit is that of the undoped host, BaTiO₃, with its share of any added or missing atoms. Energies have no zero-point or thermal part, and no surfaces. A cell's framework is the bonds of the cations on Ti's sites, up to 1.3 times each one's mean length. The cell counts as its phase while it keeps most of the ideal framework's bonds, gains few others, and keeps roughly its shape, so it may be tilted, distorted, or rebuilt around a dopant. Coordinations are Hoppe's effective ones. Other compounds of these elements, which weren't tried, may lie lower.", "known_errors": ["These energies have no check against measurements for such oxides.", "In four cases, finer k-meshes moved these energies by up to 1.5 meV per formula unit (6% of that difference), and HSE06's by up to 4 meV (1% of that one).", "A doped cell is one arrangement, and not an average over them. So the arrangement, and the cell's shape, can decide the sign of a change, and of a trend with the share.", "The learned potential slightly favours polar forms. Of the first 135 cells that were searched again from another seed, two ended lower, by 1 and 4 meV per formula unit. "], "a_formula_unit_could_split_into": {"perovskite BaTiO₃": 0.375, "perovskite CaTiO₃": 0.625}, "its energy over the compounds into which it could split, in meV per formula unit": {"r²SCAN+rVV10": 163.2, "PBEsol": 146.0, "LDA": 173.3, "HSE06": 134.5, "methods_agree_on_the_sign": "yes"}, "each_phase_in_r²SCAN+rVV10": {"perovskite": {"space_group": "Pmm2", "a_b_c_A": [3.857, 3.864, 3.996], "volume_per_formula_unit_A3": 59.56, "mean_bond_A_and_coordination": {"Ba": [2.789, 11.1], "Ca": [2.549, 8.7], "Ti": [1.931, 5.3]}, "framework's_bonds": {"ideal": 48, "lost": 0, "new": 0}, "largest_shift_from_an_ideal_site_A": 0.56, "HSE06_gap_eV": 3.54}, "perovskite BaTiO₃": {"space_group": "R3m", "a_b_c_A": [4.005, 4.005, 4.007], "volume_per_formula_unit_A3": 64.27, "mean_bond_A_and_coordination": {"Ba": [2.829, 11.9], "Ti": [1.952, 5.1]}, "framework's_bonds": {"ideal": 24, "lost": 0, "new": 0}, "largest_shift_from_an_ideal_site_A": 0.19, "HSE06_gap_eV": 3.87}, "perovskite CaTiO₃": {"space_group": "Pnma", "a_b_c_A": [3.813, 3.813, 3.802], "volume_per_formula_unit_A3": 55.25, "mean_bond_A_and_coordination": {"Ca": [2.462, 7.7], "Ti": [1.953, 6.0]}, "framework's_bonds": {"ideal": 24, "lost": 0, "new": 0}, "largest_shift_from_an_ideal_site_A": 0.44, "HSE06_gap_eV": 3.97}}, "run_times": ["a search with the learned potential PET-MAD, 3 runs (20 to 40 atoms): 81 to 470 s each on 16 vCPUs (AMD EPYC, Intel Xeon).", "PBEsol relaxation in VASP, 3 runs (40 atoms): 240 to 625 s each on 32 vCPUs (AMD EPYC, Intel Xeon).", "PBEsol forces on displaced atoms in VASP, 5 runs (40 atoms): 1,432 to 1,732 s each on 32 vCPUs (AMD EPYC, Intel Xeon).", "r²SCAN+rVV10 relaxation in VASP (40 atoms): 1,481 s on 32 vCPUs (AMD EPYC).", "PBEsol permittivity and Born charges by perturbation theory in VASP, 2 runs (40 atoms): 2,919 to 3,551 s each on 32 vCPUs (AMD EPYC, Intel Xeon).", "r²SCAN+rVV10 forces on displaced atoms in VASP, 5 runs (40 atoms): 697 to 1,870 s each on 32 vCPUs (AMD EPYC).", "r²SCAN+rVV10 relaxation under constant forces in VASP, 2 runs (40 atoms): 1,094 to 2,564 s each on 32 vCPUs (AMD EPYC).", "r²SCAN+rVV10 levels on a fine mesh in VASP (40 atoms): 699 s on 32 vCPUs (AMD EPYC).", "PBEsol relaxation under constant forces in VASP (40 atoms): 502 s on 32 vCPUs (Intel Xeon).", "PBEsol levels on a fine mesh in VASP, 2 runs (40 atoms): 374 to 441 s each on 32 vCPUs (AMD EPYC, Intel Xeon).", "LDA relaxation in VASP (40 atoms): 807 s on 32 vCPUs (AMD EPYC).", "LDA forces on displaced atoms in VASP, 2 runs (40 atoms): 329 to 1,669 s each on 32 vCPUs (AMD EPYC).", "LDA permittivity and Born charges by perturbation theory in VASP (40 atoms): 2,177 s on 32 vCPUs (AMD EPYC).", "LDA relaxation under constant forces in VASP (40 atoms): 432 s on 32 vCPUs (Intel Xeon).", "LDA levels on a fine mesh in VASP (40 atoms): 685 s on 32 vCPUs (AMD EPYC).", "HSE06 single point in VASP, 3 runs (20 to 40 atoms): 410 to 1,103 s each on 32 vCPUs (AMD EPYC, Intel Xeon).", "dielectric-dependent hybrid single point in VASP (40 atoms): 1,008 s on 32 vCPUs (AMD EPYC).", "PBEsol relaxation in VASP, 6 runs (20 atoms): 103 to 265 s each on 16 vCPUs (AMD EPYC, Intel Xeon).", "PBEsol forces on displaced atoms in VASP, 4 runs (20 atoms): 582 to 845 s each on 16 vCPUs (AMD EPYC).", "r²SCAN+rVV10 relaxation in VASP, 2 runs (20 atoms): 628 to 630 s each on 16 vCPUs (AMD EPYC).", "PBEsol permittivity and Born charges by perturbation theory in VASP, 2 runs (20 atoms): 872 to 1,120 s each on 16 vCPUs (AMD EPYC, Intel Xeon).", "r²SCAN+rVV10 forces on displaced atoms in VASP, 5 runs (20 atoms): 498 to 1,066 s each on 16 vCPUs (AMD EPYC, Intel Xeon).", "LDA relaxation in VASP, 2 runs (20 atoms): 141 to 174 s each on 16 vCPUs (AMD EPYC, Intel Xeon).", "LDA forces on displaced atoms in VASP, 3 runs (20 atoms): 151 to 623 s each on 16 vCPUs (AMD EPYC).", "PBEsol levels on a fine mesh in VASP, 2 runs (20 atoms): 107 to 291 s each on 16 vCPUs (AMD EPYC, Intel Xeon)."]}